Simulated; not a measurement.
{"property": "how strain changes a point defect's energies", "host": "polar orthorhombic HfO2", "formula": "HfO2", "defect": "La on a site of Hf paired with Si on a site of Hf", "symbol": "La_Hf–Si_Hf", "method": "Plane-wave PAW DFT, in a supercell of 144 sites with one k-point away from Γ, Gaussian smearing of 0.01 eV and no symmetry, at 0 K and without vibrations, dispersion or spin–orbit coupling. Each charge starts from its own lowest site, structure and spin, which a search of many sites, rebonded shapes and random moves had found in r²SCAN and HSE06, without strain and with an older build. HSE06 relaxed the atoms to 0.005 eV/Å without strain, and to 0.01 at each strain of the series. DD-r²SCAN and r²SCAN each moved the atoms again, without strain. Each method has its own lattice and elastic constants, and its cutoff's middle is 510 eV in HSE06, 570 eV in DD-r²SCAN and 570 eV in r²SCAN. DD-r²SCAN is a dielectric-dependent global hybrid on r²SCAN, whose 21.2% of exact exchange is the inverse of r²SCAN's optical permittivity. Each relaxed cell was searched for lower electronic states. A strained one starts from the unstrained structure and magnetic order, so another form may come lower under strain. Dipoles come from the stress less the perfect supercell's, averaged over the defect's own symmetry. Charged formation energies have Kumagai and Oba's correction, with r²SCAN's static permittivity and its slope in the strain. Their dipoles take the band edge's own slope, in place of the program's estimated offset.", "known_error": "Against measurements, and as a share of their mean size, HSE06 missed the volumes of 12 dopants in Si, Ge, GaAs and diamond by 20% on average, the pressure shifts of 16 levels in Si, Ge, GaAs and InP by 19%, and the traceless dipoles of 6 defects in Si and diamond by 26%, with every clear sign right. Most of those levels' shifts are largely the band's own. No other host was checked, and so no oxide or nitride.", "definitions": "Strain and stress are positive in tension. The conventional cell's a lies along x and its b in the plane of x and y, and tensors are listed as xx, yy, zz, yz, xz and xy. The elastic dipole is minus the formation energy's slope in the strain, with the atoms' chemical potentials fixed. The relaxation volume is that energy's slope in the pressure, where 1 Å³ is 6.24 meV/GPa. It's the crystal's change of volume at a fixed number of sites. An atom's listed neighbours are only its nearest, and may leave out bonds that are over about a tenth longer. A charged defect's values depend on where its electrons go, and have the Fermi level tied to the valence band's top unless they name the conduction band. Where a strain splits either edge, dipoles and slopes take its mean, while the series takes the highest valence state and the lowest conduction one. Under biaxial strain the crystal is a film on the named plane with a free face, and under uniaxial stress a bar along the named direction with free sides, both by linear elasticity. The values hold only for the printed form and its copies under the host's symmetry. Any form on an unlike site or along an unlike bond wasn't strained, though it can lie close in energy and have slopes of the other sign.", "notes": ["By the search it can also take the charge -3, 0, +1 and +2, at which it wasn't strained."], "host_crystal": {"space_group": "Pca2_1", "a_b_c_Å": {"HSE06": [5.245, 5.034, 5.061], "DD-r²SCAN": [5.226, 5.017, 5.043], "r²SCAN": [5.246, 5.03, 5.059]}, "volume_per_atom_Å3": {"HSE06": 11.14, "DD-r²SCAN": 11.02, "r²SCAN": 11.12}, "bulk_modulus_GPa": {"HSE06": 222, "DD-r²SCAN": 235, "r²SCAN": 223}, "elastic_constants_in_HSE06_GPa": {"C11": 384, "C12": 146, "C13": 108, "C22": 425, "C23": 134, "C33": 416, "C44": 100, "C55": 93, "C66": 137}, "band_gap_eV": {"HSE06": 6.09, "DD-r²SCAN": 6.9, "r²SCAN": 4.94}, "gap_under_pressure_meV_per_GPa": {"HSE06": 8.8, "DD-r²SCAN": 11.3, "r²SCAN": 11.1}, "dipole_to_add_per_unit_charge_for_the_conduction_band_in_HSE06_eV": [-0.1, 2.9, 3.4, 0.0, 0.0, 0.0]}, "states": [{"charge": -1, "net_spin_μB": 0, "structure_in_HSE06": {"point_group_within_0.1_Å": "1", "in_words": "One Si has 4 O at 1.66 to 1.70 Å, and lies on a site of Hf, which in the perfect crystal has 7 neighbours at a mean 2.15 Å. One La has 7 O at 2.30 to 2.52 Å and 1 O at 2.73 Å, and lies 0.26 Å from a site of Hf, which in the perfect crystal has 7 neighbours at a mean 2.15 Å. The host's other largest moves are O by 0.73 Å, O by 0.70 Å, O by 0.57 Å and O by 0.36 Å.", "nearest_atoms_Å": ["La 0.02 -1.24 1.25", "Si -0.02 1.23 -1.25", "O -0.95 0.50 -0.09", "O 0.72 -0.08 -1.98", "O 0.98 2.20 -0.29", "O -0.89 2.19 -2.35", "O -1.29 -2.56 2.60", "O 2.03 -0.32 0.45", "O 0.83 -0.35 3.29", "O -1.51 -2.56 -0.08", "O 1.31 -2.84 -0.07", "O 1.46 -2.81 2.59", "O -1.54 2.89 0.14", "O -1.82 -0.25 -2.54", "O -1.75 0.13 2.80"]}, "Bader_charges_and_volumes_in_HSE06": "Si +3.29 e and 2.9 Å³; La +2.20 e and 16.2 Å³; the perfect host's Hf +2.78 e and 9.7 Å³; the perfect host's O -1.39 e and 11.9 Å³", "elastic_dipole_eV": {"HSE06": [23.0, 22.9, 20.5, -4.5, 0.1, 2.1], "DD-r²SCAN": [23.5, 24.2, 22.0, -4.5, 0.3, 2.3], "r²SCAN": [23.6, 23.7, 21.2, -4.3, 0.1, 2.1]}, "relaxation_volume_Å3": {"HSE06": 16.0, "DD-r²SCAN": 15.8, "r²SCAN": 16.4}, "relaxation_volume_with_the_Fermi_level_at_the_conduction_band_Å3": {"HSE06": 14.6, "DD-r²SCAN": 14.0, "r²SCAN": 14.6}, "slopes_of_the_formation_energy": {"meV_per_%_of_biaxial_strain": {"(0 0 1)": {"HSE06": -340, "DD-r²SCAN": -345, "r²SCAN": -346}}, "meV_per_%_of_strain_under_uniaxial_stress": {"[1 0 0]": {"HSE06": -129, "DD-r²SCAN": -122, "r²SCAN": -128}}}}], "agreement_of_the_methods": "Each of the defect's volumes and slopes has 3 methods. Of the 4 that aren't close to zero, they agree on every sign, and their range is a median 4% of the largest size. With r²SCAN in a supercell of 312 sites with its own shape and k-point, the relaxation volume of the charge -1 is 16.5 Å³ against 16.4, which differs by 1% of the host's volume per atom. Its dipole's components change by up to 0.6 eV and its principal values by 0.6, of at most 27.6.", "series_in_HSE06": {"hydrostatic_pressure": {"volume_change_%": [-1.5, 0.0, 1.5], "pressure_GPa": [3.48, 0.0, -3.15], "band_gap_eV": [6.121, 6.085, 6.062], "charge_-1": {"change_in_formation_energy_meV": [322, 0, -335], "mean_distance_from_Si_to_its_4_nearest_O_Å": [1.681, 1.679, 1.679], "mean_distance_from_La_to_its_7_nearest_O_Å": [2.389, 2.401, 2.414]}}, "biaxial_strain_on_(0 0 1)": {"strain_%": [-2.0, -1.0, 0.0, 1.0, 2.0], "stress_GPa": [-10.51, -5.04, 0.0, 4.52, 8.34], "volume_change_per_unit_strain": 1.42, "band_gap_eV": [6.093, 6.098, 6.085, 6.081, 6.102], "rise_of_the_valence_top_beyond_its_mean_slope_meV": [17, -2, 0, -3, -18], "charge_-1": {"change_in_formation_energy_meV": [492, 297, 0, -370, -804], "mean_distance_from_Si_to_its_4_nearest_O_Å": [1.685, 1.682, 1.679, 1.677, 1.674], "mean_distance_from_La_to_its_7_nearest_O_Å": [2.385, 2.392, 2.401, 2.412, 2.425]}}, "uniaxial_stress_along_[1 0 0]": {"strain_%": [-1.0, 0.0, 1.0], "stress_GPa": [-3.36, 0.0, 3.11], "volume_change_per_unit_strain": 0.54, "band_gap_eV": [6.071, 6.085, 6.102], "charge_-1": {"change_in_formation_energy_meV": [108, 0, -142], "mean_distance_from_Si_to_its_4_nearest_O_Å": [1.681, 1.679, 1.678], "mean_distance_from_La_to_its_7_nearest_O_Å": [2.398, 2.401, 2.404]}}}, "run_times": ["HSE06 relaxation and search for lower states of the perfect supercell, in the DFT code (144 atoms): 43 s on one H200.", "HSE06 relaxation and search for lower states, in the DFT code (144 atoms): 42 s on one H100.", "HSE06 relaxations and searches for lower states under strain of the perfect supercell, in the DFT code, 3 runs (144 atoms): 71 to 142 s each on one H200.", "HSE06 relaxations and searches for lower states under strain, in the DFT code (144 atoms): 287 s on one H100.", "DD-r²SCAN relaxation and search for lower states of the perfect supercell, in the DFT code (144 atoms): 57 s on one H100.", "DD-r²SCAN relaxation and search for lower states, in the DFT code (144 atoms): 73 s on one H100.", "r²SCAN relaxation and search for lower states of the perfect supercell, in the DFT code (144 atoms): 171 s on 16 vCPUs (AMD EPYC).", "r²SCAN relaxation and search for lower states, in the DFT code (144 atoms): 319 s on 16 vCPUs (AMD EPYC 9755).", "r²SCAN relaxation and search for lower states of the perfect supercell, in the DFT code (312 atoms): 673 s on 32 vCPUs (AMD EPYC).", "r²SCAN relaxation and search for lower states, in the DFT code (312 atoms): 1,012 s on 32 vCPUs (AMD EPYC 9755)."]}